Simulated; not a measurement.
{"series": "Local modes of C_O–Mg_Al in α-Al₂O₃, by charge", "what_changes": "the charge", "about": "These values are gathered from the members' own records, and the series may have further members that aren't given here. A pair of members is compared in the methods that have both. The methods disagree on it if two put it in opposite orders, each by more than any stated margin, and it's otherwise too close to tell if one is within that margin. Signs are counted likewise. A percentage is null where the mean size is within the margin. Agreement between methods doesn't show that they're right.", "quantities": [{"quantity": "the harmonic wavenumber of the highest local vibrational mode of the defect's light atoms and their neighbours, in cm⁻¹", "methods_and_checks": ["Plane-wave PAW DFT in VASP, by finite displacements, in cells of 64 to 224 sites. Each method relaxes the defect itself, on one fixed lattice. A mode counts as local only outside the host's phonon bands, so a defect with none may still vibrate faster than one whose mode lies in a gap between them. Another method's value is for the mode that is highest in r²SCAN, though it may not be that method's own highest. It's r²SCAN's value times their ratio, which may be from a smaller cell or fewer k-points. A small v is a vacancy. For modes of heavier atoms, r²SCAN passed a check against 45 measured lines in semiconductors, with none in an oxide. It found no mode for one. Its harmonic values of the rest were 2.0% off on average and 9% at worst, and its changes between defects in one host were 8% off, with the right sign in 269 of the 270 that were over 3%. HSE06 was about 2% off, and PBEsol and RPBE 3 to 4% too low."], "members": [{"member": "0", "note": "In r²SCAN it lies 6% above the host's phonon bands. The light atom with the largest share is C (72%), which is nearest to O at 1.61 Å and Al at 1.93 Å.", "r²SCAN": 934.0, "HSE06": 937.0, "PBEsol": 921.0, "RPBE": 930.0}, {"member": "+1", "note": "In r²SCAN it lies 3% above the host's phonon bands, but so near them that the longest longitudinal optical waves, which the cell lacks, may reach it. The light atom with the largest share is C (58%), which is nearest to O at 1.55 Å and O at 1.59 Å.", "r²SCAN": 907.0, "HSE06": 941.0, "PBEsol": 904.0, "RPBE": 898.0}], "agreement": {"margin": 10.0, "all methods": {"on_each_member's_sign": {"agree": 2, "disagree": 0}, "on_each_pair's_order": {"agree": 0, "disagree": 0, "too_close_to_tell": 1}}, "HSE06 against r²SCAN": {"on_each_member's_sign": {"agree": 2, "disagree": 0}, "on_each_pair's_order": {"agree": 0, "disagree": 0, "too_close_to_tell": 1}, "mean_difference": 18.5, "mean_absolute_difference_as_percent_of_the_mean_size": 2.0, "mean_absolute_difference_in_changes_between_members_as_percent_of_their_mean_size": 114.8}, "PBEsol against r²SCAN": {"on_each_member's_sign": {"agree": 2, "disagree": 0}, "on_each_pair's_order": {"agree": 1, "disagree": 0}, "mean_difference": -8.0, "mean_absolute_difference_as_percent_of_the_mean_size": 0.9, "mean_absolute_difference_in_changes_between_members_as_percent_of_their_mean_size": 37.0}, "RPBE against r²SCAN": {"on_each_member's_sign": {"agree": 2, "disagree": 0}, "on_each_pair's_order": {"agree": 1, "disagree": 0}, "mean_difference": -6.5, "mean_absolute_difference_as_percent_of_the_mean_size": 0.7, "mean_absolute_difference_in_changes_between_members_as_percent_of_their_mean_size": 18.5}}}]}